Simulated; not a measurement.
{"subject": "Diffusion of Si in place of Cu, with one Cu vacancy, along the Σ5 (310)[001] symmetric tilt boundary of CuAl2 (θ phase)", "series": ["Vacancies, alone or with a guest, diffusing along the Σ5 (310)[001] symmetric tilt boundary of CuAl2 (θ phase), in which the moving element changes", "Diffusion of Si in place of Cu, with one Cu vacancy, along grain boundaries of CuAl2 (θ phase), in which the boundary changes"], "method": "Plane-wave PAW r²SCAN, at a cutoff of 450 eV, with no spin–orbit coupling, zero-point energy, tunnelling or entropy. The periodic cell has 168 sites and one defect, 9.6 Å from its images. Its size is fixed, as are the atoms at its second boundary, 13.4 Å away. The perfect crystal's cell has 96 sites, and meshes that are about as dense. A learned potential proposed the defect's forms and the hops between them, some of several atoms at once, within about 4.5 Å of the boundary. An optimiser of ours then relaxed on r²SCAN's forces the forms that might be lowest, and the forms and saddles of the lowest routes, aiming at 0.03 eV/Å, on 4 k-points and with a Gaussian smearing of 0.25 eV. Those runs had no spin. It passed by those of the host's hops that the potential, corrected by the case's DFT results, put about 0.3 eV or more under their route's top. For some lesser hop it found only a path that stays under the route's top, and no saddle. Hops in which atoms pass from site to site in a ring round the cell, or that take an antisite about half its width from the rest of the defect, were left out. Each relaxed hop was traced from end to end, in steps that move no atom by more than about 1 Å, so a short one may have no points but its ends and its top. No frequencies were calculated. Each energy is a single point on 23 k-points, with a search for lower electronic states, extrapolated from a smearing of 0.15 eV. There the program solves a few k-points and interpolates to the rest, and the search's trials take a coarser mesh. The other methods are such single points on r²SCAN's deciding structures, on 23 k-points, scaled to their own volume of CuAl2: PBEsol (360 eV, lengths × 1.0011) and RPBE (360 eV, lengths × 1.0199). Lengths, charges and moments are r²SCAN's. A route is a chain of hops that carries Si on without end, at least partly along the named direction, and its migration barrier is its highest point over that defect's lowest form. A guest and its vacancy or extra atom travel together, within about half the cell's width, so routes on which they part are left out. Of the host's atoms only Cu was sent from site to site, so forms and routes with antisites weren't sought, though any that turned up count. They could raise or lower the barrier. Each migration barrier counts from the lowest state in its own cell, so where the boundary binds the mover it can have a higher one than the crystal and still carry more.", "known_errors": "In random cases without a gap, a second search, twice as hard and on another potential, changed the easiest direction's value by 0.03 eV on average (2% of the mean value), and by over 0.1 eV in 4 of 32, and the other direction's by 0.02 eV on average (1% of the mean value), and by over 0.1 eV in 3 of 32. In tests, mostly of metals' grain boundaries, a new search in a cell of about twice the area changed the easiest direction's value by 0.15 eV on average (8% of the mean value), and by over 0.1 eV in 7 of 12, and the other direction's by 0.13 eV on average (6% of the mean value), and by over 0.1 eV in 3 of 11. One ordered boundary or interface at 0 K isn't a real one, which is more disordered and has many routes. ", "lab_check": "Too few measurements could be compared to pass or fail our migration barriers in conducting compounds. The mean error of r²SCAN was 1.56 eV for 3 loosely measured activation energies of guests in films of TiN (205% of their size, with all of ours too high). Such measurements disagree widely, and a film may have open gaps between its grains.", "clean_boundary": {"method": "r²SCAN", "crystal": "θ phase", "sigma": 5, "disorientation_deg": 36.87, "energy_J_m2": 0.273, "excess_volume_A": 0.07, "work_of_separation_J_m2": 2.49, "roomiest_hole_radius_A": 1.96, "roomiest_hole_radius_in_the_bulk_A": 1.85, "repeat_in_coincidence_cells": 1, "found_by": "A search of 829 trials on interatomic potentials, ranked by the learned PET-MAD, varied the grains' slide, the boundary's number of atoms and its repeat, at the crystal's composition. r²SCAN relaxed the lowest candidates, and this is the lowest of those that ended soundly, or the simplest that ties with it."}, "doubts": ["At the boundary a lone Cu vacancy's lowest route passes through antisites in r²SCAN. Those weren't sought systematically beside the guest, so the guest's barrier may be too high, and its values don't compare with that vacancy's.", "Some of these results are doubtful; see the notes after them."], "in_the_perfect_crystal": [{"defect": "Si in place of Cu, with one Cu vacancy", "searched": {"PET-MAD": {"starts": 111, "forms": 41, "paths": 171}, "r²SCAN": {"forms": 6, "paths": 5, "further_tops_looked_at": 1}}, "forms": [{"form": "A", "Si": {"neighbours_A": {"Cu": [2.41], "Al": [2.57, 2.57, 2.57, 2.57, 2.7, 2.7, 2.7, 2.7]}, "next_atom_beyond_those_A": 4.1, "Voronoi_volume_A3": 14.6, "from_the_nearest_Cu_site_A": 0.12, "Bader_charge_e": -2.33}, "emptiest_Cu_site_before_it_was_emptied": {"neighbours_A": {"Cu": [2.4, 2.4], "Al": [2.56, 2.56, 2.56, 2.56, 2.56, 2.56, 2.56, 2.56]}, "next_atom_beyond_those_A": 4.24, "Voronoi_volume_A3": 12.1}, "nearest_atom_to_that_site_now_A": 2.28, "Si_to_that_A": 2.28, "over_the_lowest_form_eV": {"r²SCAN": 0.0}}, {"form": "B", "Si": {"neighbours_A": {"Cu": [2.35, 2.35], "Al": [2.64, 2.64, 2.64, 2.65, 2.65, 2.65, 2.65, 2.65]}, "next_atom_beyond_those_A": 4.22, "Voronoi_volume_A3": 13.0, "from_the_nearest_Cu_site_A": 0.02, "Bader_charge_e": -2.09}, "emptiest_Cu_site_before_it_was_emptied": {"neighbours_A": {"Cu": [2.4, 2.4], "Al": [2.56, 2.56, 2.56, 2.56, 2.56, 2.56, 2.56, 2.56]}, "next_atom_beyond_those_A": 4.24, "Voronoi_volume_A3": 12.1}, "nearest_atom_to_that_site_now_A": 2.35, "Si_to_that_A": 4.23, "over_the_lowest_form_eV": {"r²SCAN": 0.07}}, {"form": "C", "Si": {"neighbours_A": {"Cu": [2.37, 2.64], "Al": [2.57, 2.61, 2.73, 2.8, 3.02, 3.04, 3.04]}, "next_atom_beyond_those_A": 3.13, "Voronoi_volume_A3": 16.1, "from_the_nearest_Cu_site_A": 2.42, "Bader_charge_e": -1.14}, "antisites": ["Al on Cu, 4.2 Å from the empty site", "Si on Al, 2.6 Å from the empty site"], "element_of_the_empty_site": "Cu", "emptiest_Cu_site_before_it_was_emptied": {"neighbours_A": {"Cu": [2.4, 2.4], "Al": [2.56, 2.56, 2.56, 2.56, 2.56, 2.56, 2.56, 2.56]}, "next_atom_beyond_those_A": 4.24, "Voronoi_volume_A3": 12.1}, "nearest_atom_to_that_site_now_A": 0.08, "Si_to_that_A": 2.69, "host_atoms_well_off_their_sites": 1, "over_the_lowest_form_eV": {"r²SCAN": 0.3}}, {"form": "D", "Si": {"neighbours_A": {"Cu": [2.4, 2.65], "Al": [2.58, 2.62, 2.67, 2.86, 2.99, 3.04, 3.09]}, "next_atom_beyond_those_A": 3.12, "Voronoi_volume_A3": 16.3, "from_the_nearest_Cu_site_A": 2.31, "Bader_charge_e": -1.13}, "antisites": ["Al on Cu, 4.9 Å from the empty site", "Si on Al, 2.6 Å from the empty site"], "element_of_the_empty_site": "Cu", "emptiest_Cu_site_before_it_was_emptied": {"neighbours_A": {"Cu": [2.4, 2.4], "Al": [2.56, 2.56, 2.56, 2.56, 2.56, 2.56, 2.56, 2.56]}, "next_atom_beyond_those_A": 4.24, "Voronoi_volume_A3": 12.1}, "nearest_atom_to_that_site_now_A": 0.14, "Si_to_that_A": 2.79, "host_atoms_well_off_their_sites": 1, "over_the_lowest_form_eV": {"r²SCAN": 0.35}}, {"form": "E", "Si": {"neighbours_A": {"Cu": [2.33, 2.38], "Al": [2.6, 2.6, 2.63, 2.64, 2.66, 2.67, 2.68]}, "next_atom_beyond_those_A": 4.17, "Voronoi_volume_A3": 14.9, "from_the_nearest_Cu_site_A": 0.09}, "antisites": ["Al on Cu, 2.6 Å from the empty site"], "element_of_the_empty_site": "Al", "emptiest_Cu_site_before_it_was_emptied": {"neighbours_A": {"Cu": [2.4, 2.4], "Al": [2.56, 2.56, 2.56, 2.56, 2.56, 2.56, 2.56, 2.56]}, "next_atom_beyond_those_A": 4.24, "Voronoi_volume_A3": 12.1}, "nearest_atom_to_that_site_now_A": 0.25, "Si_to_that_A": 4.79, "host_atoms_well_off_their_sites": 1, "over_the_lowest_form_eV": {"r²SCAN": 0.53}}], "main_hops": [{"hop": 1, "between_forms": ["B", "one that isn't listed"], "atoms_that_move_A": [["Cu", 2.3]], "Cu_at_the_top": {"neighbours_A": {"Al": [2.39, 2.4, 2.41, 2.42]}, "next_atom_beyond_those_A": 3.04, "Voronoi_volume_A3": 15.6}, "top_over_the_lowest_form_eV": {"r²SCAN": 0.97}}, {"hop": 2, "between_forms": ["E", "D"], "atoms_that_move_A": [["Si", 2.23]], "Si_at_the_top": {"neighbours_A": {"Cu": [2.31, 2.71], "Al": [2.48, 2.5, 2.63, 2.72]}, "next_atom_beyond_those_A": 3.26, "Voronoi_volume_A3": 17.4}, "top_over_its_two_ends_eV": {"r²SCAN": [0.48, 0.66]}, "top_over_the_lowest_form_eV": {"r²SCAN": 1.01}}, {"hop": 3, "between_forms": ["D", "C"], "atoms_that_move_A": [["Cu", 2.23]], "Cu_at_the_top": {"neighbours_A": {"Si": [2.31], "Al": [2.41, 2.43, 2.43]}, "next_atom_beyond_those_A": 2.87, "Voronoi_volume_A3": 15.4, "Bader_charge_e": -1.31}, "top_over_its_two_ends_eV": {"r²SCAN": [0.71, 0.76]}, "top_over_the_lowest_form_eV": {"r²SCAN": 1.06}}], "lowest_route_in_any_direction": {"hops_in_a_repeat": 10, "repeat_A": 4.8, "highest_hop": 3, "migration_barrier_eV": {"r²SCAN": 1.06, "PBEsol": 1.03, "RPBE": 0.89}}}], "at_the_boundary": [{"defect": "Si in place of Cu, with one Cu vacancy", "searched": {"PET-MAD": {"starts": 490, "forms": 320, "paths": 662}, "r²SCAN": {"forms": 53, "paths": 27, "further_tops_looked_at": 19}}, "forms": [{"form": "A", "Si": {"height_A": 1.77, "neighbours_A": {"Cu": [2.33, 2.35], "Al": [2.57, 2.61, 2.68, 2.69, 2.69, 2.72, 2.76]}, "next_atom_beyond_those_A": 3.73, "Voronoi_volume_A3": 14.7, "from_the_nearest_Cu_site_A": 0.23}, "antisites": ["Al on Cu, 2.4 Å from the empty site"], "element_of_the_empty_site": "Al", "emptiest_Cu_site_before_it_was_emptied": {"height_A": 1.99, "neighbours_A": {"Cu": [2.35, 2.45], "Al": [2.38, 2.52, 2.53, 2.54, 2.54, 2.56, 2.67, 2.83]}, "next_atom_beyond_those_A": 3.97, "Voronoi_volume_A3": 12.3}, "nearest_atom_to_that_site_now_A": 0.45, "Si_to_that_A": 4.47, "host_atoms_well_off_their_sites": 1, "over_the_lowest_form_eV": {"r²SCAN": 0.0}}, {"form": "B", "Si": {"height_A": 3.79, "neighbours_A": {"Cu": [2.43, 2.43], "Al": [2.48, 2.53, 2.71, 2.72, 2.93, 2.94, 2.94]}, "next_atom_beyond_those_A": 3.14, "Voronoi_volume_A3": 14.9, "from_the_nearest_Cu_site_A": 2.4, "Bader_charge_e": -1.56}, "antisites": ["Si on Al, 2.5 Å from the empty site"], "atoms_between_sites": ["Al"], "element_of_the_empty_site": "Cu", "emptiest_Cu_site_before_it_was_emptied": {"height_A": 1.99, "neighbours_A": {"Cu": [2.35, 2.45], "Al": [2.38, 2.52, 2.53, 2.54, 2.54, 2.56, 2.67, 2.83]}, "next_atom_beyond_those_A": 3.97, "Voronoi_volume_A3": 12.3}, "nearest_atom_to_that_site_now_A": 1.17, "Si_to_that_A": 2.74, "host_atoms_well_off_their_sites": 1, "over_the_lowest_form_eV": {"r²SCAN": 0.07}}, {"form": "C", "Si": {"height_A": 1.8, "neighbours_A": {"Cu": [2.34, 2.38], "Al": [2.53, 2.56, 2.66, 2.72, 2.72, 2.73, 2.97]}, "next_atom_beyond_those_A": 3.7, "Voronoi_volume_A3": 14.8, "from_the_nearest_Cu_site_A": 0.19}, "antisites": ["Al on Cu, 4.0 Å from the empty site"], "atoms_between_sites": ["Cu"], "element_of_the_empty_site": "Cu", "emptiest_Cu_site_before_it_was_emptied": {"height_A": 1.99, "neighbours_A": {"Cu": [2.35, 2.45], "Al": [2.38, 2.52, 2.53, 2.54, 2.54, 2.56, 2.67, 2.83]}, "next_atom_beyond_those_A": 3.97, "Voronoi_volume_A3": 12.3}, "nearest_atom_to_that_site_now_A": 0.35, "Si_to_that_A": 4.48, "host_atoms_well_off_their_sites": 2, "over_the_lowest_form_eV": {"r²SCAN": 0.39}}, {"form": "D", "Si": {"height_A": 1.8, "neighbours_A": {"Cu": [2.36, 2.38], "Al": [2.52, 2.56, 2.65, 2.71, 2.74, 2.74, 2.9]}, "next_atom_beyond_those_A": 3.55, "Voronoi_volume_A3": 14.8, "from_the_nearest_Cu_site_A": 0.22}, "antisites": ["Al on Cu, 4.7 Å from the empty site"], "atoms_between_sites": ["Cu"], "element_of_the_empty_site": "Cu", "emptiest_Cu_site_before_it_was_emptied": {"height_A": 1.99, "neighbours_A": {"Cu": [2.35, 2.45], "Al": [2.38, 2.52, 2.53, 2.54, 2.54, 2.56, 2.67, 2.83]}, "next_atom_beyond_those_A": 3.97, "Voronoi_volume_A3": 12.3}, "nearest_atom_to_that_site_now_A": 0.25, "Si_to_that_A": 3.79, "host_atoms_well_off_their_sites": 2, "over_the_lowest_form_eV": {"r²SCAN": 0.53}}, {"form": "E", "Si": {"height_A": 1.21, "neighbours_A": {"Cu": [2.32], "Al": [2.4, 2.54, 2.55, 2.58, 2.59]}, "next_atom_beyond_those_A": 2.85, "Voronoi_volume_A3": 14.7, "from_the_nearest_Cu_site_A": 2.02}, "emptiest_Cu_site_before_it_was_emptied": {"height_A": 1.99, "neighbours_A": {"Cu": [2.35, 2.45], "Al": [2.38, 2.52, 2.53, 2.54, 2.54, 2.56, 2.67, 2.83]}, "next_atom_beyond_those_A": 3.97, "Voronoi_volume_A3": 12.3}, "nearest_atom_to_that_site_now_A": 2.22, "Si_to_that_A": 3.7, "host_atoms_well_off_their_sites": 1, "over_the_lowest_form_eV": {"r²SCAN": 0.67}}, {"form": "F", "Si": {"height_A": 3.8, "neighbours_A": {"Cu": [2.35, 2.35], "Al": [2.63, 2.64, 2.64, 2.64, 2.64, 2.65, 2.67, 2.69]}, "next_atom_beyond_those_A": 3.97, "Voronoi_volume_A3": 13.1, "from_the_nearest_Cu_site_A": 0.02, "Bader_charge_e": -2.06}, "emptiest_Cu_site_before_it_was_emptied": {"height_A": 0.0, "neighbours_A": {"Cu": [2.39, 2.41], "Al": [2.53, 2.53, 2.54, 2.57, 2.57, 2.6, 2.6, 2.63]}, "next_atom_beyond_those_A": 4.19, "Voronoi_volume_A3": 12.3}, "nearest_atom_to_that_site_now_A": 2.3, "Si_to_that_A": 4.28, "over_the_lowest_form_eV": {"r²SCAN": 0.7}}, {"form": "G", "Si": {"height_A": 3.79, "neighbours_A": {"Cu": [2.35, 2.35], "Al": [2.63, 2.63, 2.64, 2.65, 2.65, 2.65, 2.67, 2.71]}, "next_atom_beyond_those_A": 3.99, "Voronoi_volume_A3": 13.1, "from_the_nearest_Cu_site_A": 0.02}, "emptiest_Cu_site_before_it_was_emptied": {"height_A": 0.0, "neighbours_A": {"Cu": [2.39, 2.41], "Al": [2.53, 2.53, 2.54, 2.57, 2.57, 2.6, 2.6, 2.63]}, "next_atom_beyond_those_A": 4.19, "Voronoi_volume_A3": 12.3}, "nearest_atom_to_that_site_now_A": 2.29, "Si_to_that_A": 6.42, "over_the_lowest_form_eV": {"r²SCAN": 0.7}}, {"form": "H", "Si": {"height_A": 1.24, "neighbours_A": {"Cu": [2.33], "Al": [2.41, 2.54, 2.54, 2.57, 2.57, 2.8]}, "next_atom_beyond_those_A": 2.99, "Voronoi_volume_A3": 14.5, "from_the_nearest_Cu_site_A": 2.11}, "emptiest_Cu_site_before_it_was_emptied": {"height_A": 1.99, "neighbours_A": {"Cu": [2.35, 2.45], "Al": [2.38, 2.52, 2.53, 2.54, 2.54, 2.56, 2.67, 2.83]}, "next_atom_beyond_those_A": 3.97, "Voronoi_volume_A3": 12.3}, "nearest_atom_to_that_site_now_A": 2.14, "Si_to_that_A": 3.91, "host_atoms_well_off_their_sites": 1, "over_the_lowest_form_eV": {"r²SCAN": 0.74}}, {"form": "I", "Si": {"height_A": 1.7, "neighbours_A": {"Cu": [2.38, 2.46], "Al": [2.56, 2.57, 2.65, 2.71, 2.71, 2.8]}, "next_atom_beyond_those_A": 3.15, "Voronoi_volume_A3": 15.4, "from_the_nearest_Cu_site_A": 2.33}, "antisites": ["Si on Al, 2.6 Å from the empty site"], "atoms_between_sites": ["Al", "Al"], "element_of_the_empty_site": "Cu", "emptiest_Cu_site_before_it_was_emptied": {"height_A": 3.79, "neighbours_A": {"Cu": [2.39, 2.41], "Al": [2.52, 2.55, 2.56, 2.56, 2.56, 2.57, 2.57, 2.58]}, "next_atom_beyond_those_A": 3.99, "Voronoi_volume_A3": 12.2}, "nearest_atom_to_that_site_now_A": 2.28, "Si_to_that_A": 2.56, "host_atoms_well_off_their_sites": 2, "over_the_lowest_form_eV": {"r²SCAN": 1.15}}, {"form": "J", "Si": {"height_A": 3.82, "neighbours_A": {"Cu": [2.35, 2.44], "Al": [2.5, 2.58, 2.63, 2.65, 2.66, 2.68, 2.74, 2.78]}, "next_atom_beyond_those_A": 4.04, "Voronoi_volume_A3": 13.2, "from_the_nearest_Cu_site_A": 0.09}, "emptiest_Cu_site_before_it_was_emptied": {"height_A": 3.79, "neighbours_A": {"Cu": [2.39, 2.41], "Al": [2.52, 2.55, 2.56, 2.56, 2.56, 2.57, 2.57, 2.58]}, "next_atom_beyond_those_A": 3.99, "Voronoi_volume_A3": 12.2}, "nearest_atom_to_that_site_now_A": 2.29, "Si_to_that_A": 4.73, "host_atoms_well_off_their_sites": 3, "over_the_lowest_form_eV": {"r²SCAN": 1.83}}], "main_hops": [{"hop": 1, "between_forms": ["one that isn't listed", "one that isn't listed"], "atoms_that_move_A": [["Si", 2.26]], "Si_at_the_top": {"height_A": 1.99, "neighbours_A": {"Cu": [2.35], "Al": [2.42, 2.47, 2.49]}, "next_atom_beyond_those_A": 3.04, "Voronoi_volume_A3": 17.1}, "top_over_the_lowest_form_eV": {"r²SCAN": 1.28}}, {"hop": 2, "between_forms": ["C", "D"], "atoms_that_move_A": [["Si", 2.27]], "Si_at_the_top": {"height_A": 2.0, "neighbours_A": {"Cu": [2.35], "Al": [2.41, 2.46, 2.49]}, "next_atom_beyond_those_A": 3.03, "Voronoi_volume_A3": 17.0}, "top_over_its_two_ends_eV": {"r²SCAN": [0.9, 0.75]}, "top_over_the_lowest_form_eV": {"r²SCAN": 1.28}}, {"hop": 3, "between_forms": ["E", "H"], "atoms_that_move_A": [["Cu", 2.19]], "Cu_at_the_top": {"height_A": 1.84, "neighbours_A": {"Si": [2.31], "Al": [2.36, 2.53, 2.63, 2.74, 2.74, 2.82, 2.86]}, "next_atom_beyond_those_A": 3.22, "Voronoi_volume_A3": 15.0}, "top_over_its_two_ends_eV": {"r²SCAN": [0.67, 0.6]}, "top_over_the_lowest_form_eV": {"r²SCAN": 1.34}}, {"hop": 4, "between_forms": ["F", "I"], "atoms_that_move_A": [["Si", 2.57], ["Al", 1.97], ["Al", 1.22]], "Si_at_the_top": {"height_A": 2.65, "neighbours_A": {"Al": [2.36, 2.37, 2.4, 2.63], "Cu": [2.46]}, "next_atom_beyond_those_A": 3.08, "Voronoi_volume_A3": 16.0}, "top_over_its_two_ends_eV": {"r²SCAN": [1.63, 1.18]}, "top_over_the_lowest_form_eV": {"r²SCAN": 2.33}}, {"hop": 5, "between_forms": ["G", "J"], "atoms_that_move_A": [["Cu", 2.56], ["Al", 1.79], ["Al", 1.14]], "Cu_at_the_top": {"height_A": 2.51, "neighbours_A": {"Al": [2.4, 2.43, 2.55, 2.56, 2.72, 2.98], "Cu": [2.43]}, "next_atom_beyond_those_A": 3.16, "Voronoi_volume_A3": 16.1}, "top_over_its_two_ends_eV": {"r²SCAN": [1.77, 0.65]}, "top_over_the_lowest_form_eV": {"r²SCAN": 2.48}}], "lowest_route_along_[001]": {"hops_in_a_repeat": 17, "repeat_A": {"[001]": 4.8, "[1-30]": 0.0}, "highest_hop": 3, "migration_barrier_eV": {"r²SCAN": 1.34, "PBEsol": 1.28, "RPBE": 1.06}}, "lowest_route_along_[1-30]": {"hops_in_a_repeat": 32, "repeat_A": {"[001]": 2.4, "[1-30]": 9.49}, "highest_hop": 5, "migration_barrier_eV": {"r²SCAN": 2.48, "PBEsol": 2.52, "RPBE": 2.08}}}], "result": {"in the perfect crystal": {"migration_barrier_eV": {"r²SCAN": 1.06, "PBEsol": 1.03, "RPBE": 0.89}}, "along [001]": {"migration_barrier_eV": {"r²SCAN": 1.34, "PBEsol": 1.28, "RPBE": 1.06}}, "along [1-30]": {"migration_barrier_eV": {"r²SCAN": 2.48, "PBEsol": 2.52, "RPBE": 2.08}}, "segregation_energy_eV_negative_if_bound": {"r²SCAN": -0.5, "PBEsol": -0.5, "RPBE": -0.39}, "easiest_top_over_the_lowest_state_in_the_perfect_crystal_eV": {"r²SCAN": 0.84, "PBEsol": 0.79, "RPBE": 0.67}, "easiest_direction_less_the_perfect_crystal_eV": {"r²SCAN": 0.28, "PBEsol": 0.25, "RPBE": 0.17}, "agreement": "The methods agree on the sign. In r²SCAN, PBEsol and RPBE the migration barrier is higher along the boundary. They span 0.11 eV, or 39% of the largest.", "with_the_segregation_energy_counted": {"about": "That difference plus the segregation energy is the change in the activation energy of the flux that this defect carries, while it's dilute and in equilibrium with the perfect crystal. A strongly bound one soon fills its sites, and then gains less. Another defect may carry more.", "easiest_direction_less_the_perfect_crystal_eV": {"r²SCAN": -0.22, "PBEsol": -0.24, "RPBE": -0.22}, "agreement": "The methods agree on the sign. In r²SCAN, PBEsol and RPBE that flux has a lower activation energy along the boundary. They span 0.02 eV, or 8% of the largest."}, "log10_rates": {"about": "The common logarithm of (kT/h) exp(−E/kT), per second, with that migration barrier as E. The prefactor is assumed, and entropies and correlation are left out, so it may be off by a few powers of ten. It's for a defect that is already there.", "at_100_C": {"easiest direction": {"r²SCAN": -5.2, "PBEsol": -4.4, "RPBE": -1.4, "spread": 3.8}, "perfect crystal": {"r²SCAN": -1.4, "PBEsol": -1.0, "RPBE": 0.9, "spread": 2.3}}, "at_400_C": {"easiest direction": {"r²SCAN": 3.1, "PBEsol": 3.6, "RPBE": 5.2, "spread": 2.1}, "perfect crystal": {"r²SCAN": 5.2, "PBEsol": 5.4, "RPBE": 6.5, "spread": 1.3}}}}, "structures": {"of": "Si in place of Cu, with one Cu vacancy, at the boundary, relaxed in r²SCAN", "cell_A": [[9.5995, 0.0, 0.0], [-2.3999, 9.4891, 0.0], [0.0, 0.0, 26.7024]], "boundary_at_z_A": 13.35, "symbols": "Al Al Al Al Al Al Al Al Al Al Al Al Al Al Al Al Cu Cu Cu Cu Cu Cu Cu Cu Cu Cu Cu Cu Al Al Al Al Al Al Al Al Al Al Al Al Al Al Al Al Al Al Al Al Al Al Al Al Al Al Al Al Al Al Al Al Al Al Al Al Al Al Al Al Al Al Al Al Al Al Al Al Al Al Al Al Al Al Al Al Al Al Al Al Al Al Al Al Al Al Al Al Al Al Al Al Al Al Al Al Al Al Al Al Al Al Al Al Al Al Al Al Al Al Al Al Al Al Al Al Cu Cu Cu Cu Cu Cu Cu Cu Cu Cu Cu Cu Cu Cu Cu Cu Cu Cu Cu Cu Cu Cu Cu Cu Cu Cu Cu Cu Cu Cu Cu Cu Cu Cu Cu Cu Cu Cu Cu Cu Cu Cu Si", "lowest_form_A": [[4.8, 6.38, 0.0], [4.8, 3.39, 0.0], [2.4, 5.23, 0.0], [2.4, 8.3, 0.0], [4.8, 8.8, 1.51], [2.4, 2.55, 1.64], [2.4, 2.55, 25.06], [4.8, 8.8, 25.19], [9.6, 6.38, 0.0], [9.6, 3.39, 0.0], [7.2, 5.23, 0.0], [7.2, 8.3, 0.0], [9.6, 8.8, 1.51], [7.2, 2.55, 1.64], [7.2, 2.55, 25.06], [9.6, 8.8, 25.19], [1.2, 1.06, 0.0], [3.6, 1.06, 0.0], [5.97, 4.74, 1.99], [3.63, 4.74, 1.99], [3.63, 4.74, 24.72], [5.97, 4.74, 24.72], [6.0, 1.06, 0.0], [8.4, 1.06, 0.0], [10.77, 4.74, 1.99], [8.43, 4.74, 1.99], [8.43, 4.74, 24.72], [10.77, 4.74, 24.72], [4.8, 0.73, 2.25], [2.4, 6.95, 2.28], [4.8, 3.12, 3.53], [4.8, 6.3, 3.62], [2.41, 1.31, 4.08], [2.41, 4.5, 4.22], [2.4, 6.94, 5.38], [4.8, 0.59, 5.47], [4.81, 5.08, 6.0], [4.81, 8.28, 6.05], [2.41, 1.2, 7.3], [2.4, 4.42, 7.35], [2.41, 8.89, 7.89], [4.81, 2.56, 7.99], [4.82, 5.0, 9.13], [4.8, 8.17, 9.27], [2.41, 3.18, 9.71], [2.41, 6.38, 9.8], [4.83, 2.48, 11.14], [2.38, 8.73, 11.1], [4.85, 6.98, 11.71], [2.41, 0.73, 11.86], [2.67, 3.13, 13.56], [2.36, 6.12, 13.48], [5.94, 4.63, 14.91], [4.81, 1.12, 13.36], [2.39, 0.64, 14.9], [4.73, 7.0, 15.02], [2.37, 8.74, 15.62], [4.69, 2.45, 15.62], [2.37, 6.34, 16.86], [2.36, 3.19, 16.98], [4.76, 8.18, 17.45], [4.76, 4.99, 17.56], [4.77, 2.55, 18.72], [2.36, 8.88, 18.83], [2.37, 4.4, 19.35], [2.36, 1.19, 19.42], [4.78, 8.28, 20.65], [4.78, 5.07, 20.69], [4.78, 0.59, 21.24], [2.38, 6.93, 21.32], [2.39, 4.49, 22.48], [2.38, 1.3, 22.62], [4.8, 6.3, 23.08], [4.79, 3.12, 23.18], [2.4, 6.95, 24.43], [4.8, 0.73, 24.46], [9.6, 0.73, 2.24], [7.2, 6.95, 2.28], [9.6, 3.12, 3.52], [9.6, 6.3, 3.62], [7.21, 1.31, 4.08], [7.2, 4.5, 4.22], [7.21, 6.94, 5.38], [9.6, 0.6, 5.47], [9.6, 5.08, 6.01], [9.6, 8.29, 6.06], [7.21, 1.2, 7.3], [7.21, 4.4, 7.37], [7.21, 8.89, 7.89], [9.6, 2.56, 7.97], [9.61, 4.99, 9.15], [9.6, 8.19, 9.28], [7.18, 3.2, 9.76], [7.19, 6.35, 9.86], [9.61, 2.54, 11.04], [7.23, 8.76, 11.1], [9.64, 6.93, 11.69], [7.2, 0.59, 11.79], [7.1, 3.05, 13.03], [7.28, 6.18, 13.18], [9.64, 4.03, 13.34], [9.58, 1.2, 13.35], [7.17, 0.7, 14.86], [9.55, 6.92, 15.0], [7.17, 8.74, 15.61], [9.56, 2.54, 15.66], [7.16, 6.34, 16.87], [7.15, 3.18, 16.96], [9.56, 8.16, 17.43], [9.55, 4.98, 17.54], [9.57, 2.55, 18.73], [7.16, 8.88, 18.81], [7.18, 4.4, 19.34], [7.17, 1.19, 19.4], [9.58, 8.27, 20.65], [9.57, 5.07, 20.7], [9.59, 0.58, 21.23], [7.18, 6.93, 21.32], [7.19, 4.49, 22.48], [7.18, 1.3, 22.62], [9.6, 6.3, 23.08], [9.59, 3.12, 23.18], [7.2, 6.95, 24.43], [9.6, 0.72, 24.46], [6.0, 8.56, 3.79], [3.61, 8.57, 3.79], [1.21, 2.84, 5.74], [3.61, 2.83, 5.75], [3.61, 6.65, 7.61], [6.01, 6.66, 7.61], [3.6, 0.94, 9.58], [1.21, 0.92, 9.56], [1.28, 4.75, 11.37], [6.0, 8.45, 13.37], [3.58, 8.4, 13.34], [1.2, 4.72, 15.32], [3.6, 4.74, 15.31], [1.16, 0.91, 17.15], [3.55, 0.89, 17.18], [5.96, 6.64, 19.08], [3.56, 6.65, 19.09], [3.58, 2.82, 20.97], [1.18, 2.83, 20.96], [3.6, 8.56, 22.91], [5.99, 8.56, 22.91], [10.8, 8.56, 3.79], [8.41, 8.57, 3.79], [6.01, 2.83, 5.75], [8.41, 2.83, 5.74], [8.4, 6.65, 7.63], [10.8, 6.66, 7.61], [8.4, 0.92, 9.55], [6.01, 0.9, 9.55], [8.39, 4.74, 11.37], [5.95, 4.73, 11.47], [10.79, 8.42, 13.36], [8.4, 8.46, 13.34], [8.31, 4.74, 15.28], [5.96, 0.92, 17.14], [8.35, 0.92, 17.14], [10.76, 6.64, 19.08], [8.37, 6.65, 19.09], [8.38, 2.82, 20.96], [5.98, 2.83, 20.96], [8.4, 8.56, 22.91], [10.79, 8.56, 22.91], [3.6, 4.7, 11.58]], "top_of_the_easiest_route_A": [[4.8, 6.38, 0.0], [4.8, 3.39, 0.0], [2.4, 5.23, 0.0], [2.4, 8.3, 0.0], [4.8, 8.8, 1.51], [2.4, 2.55, 1.64], [2.4, 2.55, 25.06], [4.8, 8.8, 25.19], [9.6, 6.38, 0.0], [9.6, 3.39, 0.0], [7.2, 5.23, 0.0], [7.2, 8.3, 0.0], [9.6, 8.8, 1.51], [7.2, 2.55, 1.64], [7.2, 2.55, 25.06], [9.6, 8.8, 25.19], [1.2, 1.06, 0.0], [3.6, 1.06, 0.0], [5.97, 4.74, 1.99], [3.63, 4.74, 1.99], [3.63, 4.74, 24.72], [5.97, 4.74, 24.72], [6.0, 1.06, 0.0], [8.4, 1.06, 0.0], [10.77, 4.74, 1.99], [8.43, 4.74, 1.99], [8.43, 4.74, 24.72], [10.77, 4.74, 24.72], [4.8, 0.74, 2.24], [2.4, 6.95, 2.27], [4.8, 3.12, 3.53], [4.8, 6.3, 3.62], [2.39, 1.31, 4.08], [2.4, 4.49, 4.21], [2.39, 6.94, 5.36], [4.8, 0.6, 5.46], [4.81, 5.08, 6.0], [4.8, 8.28, 6.05], [2.39, 1.19, 7.27], [2.38, 4.46, 7.29], [2.39, 8.89, 7.87], [4.79, 2.6, 8.01], [4.71, 5.05, 9.27], [4.78, 8.15, 9.31], [2.38, 3.19, 9.62], [2.38, 6.56, 9.71], [4.82, 2.58, 11.04], [2.43, 8.84, 11.14], [4.58, 6.8, 11.75], [2.35, 0.37, 11.68], [2.49, 2.95, 14.58], [2.37, 6.25, 13.71], [4.44, 4.38, 13.31], [4.67, 1.24, 13.4], [2.33, 0.34, 15.0], [4.79, 6.88, 14.97], [2.41, 8.74, 15.62], [4.84, 2.64, 15.72], [2.4, 6.36, 16.89], [2.38, 3.27, 17.16], [4.78, 8.18, 17.42], [4.78, 5.04, 17.46], [4.81, 2.59, 18.72], [2.4, 8.89, 18.8], [2.38, 4.49, 19.47], [2.39, 1.21, 19.42], [4.8, 8.29, 20.64], [4.81, 5.09, 20.69], [4.8, 0.6, 21.23], [2.39, 6.94, 21.33], [2.4, 4.5, 22.49], [2.4, 1.31, 22.62], [4.8, 6.3, 23.08], [4.8, 3.12, 23.18], [2.4, 6.95, 24.43], [4.8, 0.74, 24.46], [9.6, 0.73, 2.24], [7.2, 6.95, 2.28], [9.59, 3.12, 3.53], [9.59, 6.3, 3.62], [7.2, 1.31, 4.07], [7.2, 4.49, 4.22], [7.18, 6.93, 5.38], [9.59, 0.6, 5.46], [9.56, 5.08, 6.0], [9.58, 8.28, 6.04], [7.19, 1.18, 7.3], [7.19, 4.39, 7.39], [7.17, 8.86, 7.87], [9.58, 2.59, 7.99], [9.65, 5.03, 9.26], [9.56, 8.12, 9.3], [7.19, 3.22, 9.77], [7.19, 6.32, 9.89], [9.57, 2.54, 11.02], [7.1, 8.72, 11.07], [9.84, 6.74, 11.72], [7.19, 0.78, 11.88], [7.15, 3.25, 13.32], [7.14, 6.12, 13.3], [9.97, 4.21, 13.21], [9.64, 1.17, 13.35], [7.17, 0.75, 14.83], [9.51, 6.92, 15.01], [7.09, 8.72, 15.61], [9.56, 2.56, 15.64], [7.18, 6.32, 16.83], [7.2, 3.24, 16.94], [9.59, 8.18, 17.44], [9.56, 5.01, 17.57], [9.59, 2.57, 18.73], [7.17, 8.89, 18.82], [7.18, 4.41, 19.32], [7.19, 1.2, 19.4], [9.59, 8.3, 20.66], [9.56, 5.09, 20.71], [9.6, 0.6, 21.24], [7.18, 6.94, 21.32], [7.2, 4.5, 22.49], [7.2, 1.31, 22.62], [9.6, 6.31, 23.09], [9.59, 3.12, 23.18], [7.2, 6.95, 24.43], [9.6, 0.73, 24.46], [5.99, 8.56, 3.79], [3.6, 8.57, 3.79], [1.19, 2.84, 5.74], [3.6, 2.84, 5.75], [3.6, 6.66, 7.58], [5.98, 6.63, 7.64], [3.58, 0.9, 9.5], [1.18, 0.88, 9.49], [2.36, 5.02, 11.51], [5.95, 8.43, 13.32], [3.58, 8.49, 13.38], [1.22, 4.8, 15.44], [1.17, 0.92, 17.18], [3.58, 0.95, 17.16], [5.99, 6.65, 19.07], [3.59, 6.67, 19.09], [3.6, 2.84, 20.96], [1.19, 2.84, 20.99], [3.6, 8.57, 22.91], [6.0, 8.56, 22.91], [10.79, 8.57, 3.78], [8.4, 8.56, 3.79], [6.0, 2.83, 5.75], [8.39, 2.83, 5.75], [8.37, 6.63, 7.63], [10.76, 6.66, 7.57], [8.37, 0.91, 9.54], [6.0, 0.94, 9.56], [8.39, 4.72, 11.45], [5.97, 4.73, 11.44], [10.77, 8.45, 13.35], [8.35, 8.37, 13.3], [5.98, 4.74, 15.23], [8.36, 4.71, 15.19], [5.99, 0.94, 17.13], [8.37, 0.94, 17.13], [10.78, 6.68, 19.11], [8.38, 6.66, 19.08], [8.39, 2.83, 20.95], [6.0, 2.84, 20.96], [8.4, 8.56, 22.91], [10.79, 8.57, 22.92], [2.44, 2.81, 12.18]]}, "notes_on_the_results": {"doubts": ["For Si in place of Cu, with one Cu vacancy, at the boundary: its lowest form has an atom on another element's site, and might come apart. Such forms weren't sought systematically, so other cells may have one that was missed. In r²SCAN, at the relaxations' settings, it lies 0.07 eV under the lowest relaxed form with none, from which its barriers would be that much lower. The relaxed hops of its routes don't pass that form, so its barriers assume equilibrium between the forms, and leaving it may take more.", "For Si in place of Cu, with one Cu vacancy, at the boundary: its route along [001] passes a form with an atom on another element's site, and such routes weren't sought systematically.", "For Si in place of Cu, with one Cu vacancy, at the boundary: its route along [1-30] passes a form with an atom on another element's site, and such routes weren't sought systematically.", "For Si in place of Cu, with one Cu vacancy, in the perfect crystal: its route in any direction passes a form with an atom on another element's site, and such routes weren't sought systematically."]}, "run_times": ["search for forms and paths on the learned potential PET-MAD (167 atoms): 7,905 s on 16 vCPUs (AMD EPYC).", "r²SCAN relaxations of forms, paths and saddles in the DFT code, 21 runs (167 atoms): 10 to 135 s each on one H100.", "force constants on the learned potential PET-MAD, from which DFT's optimiser starts, 20 runs (167 atoms): 48 to 338 s each on 8 vCPUs (AMD EPYC, Intel Xeon).", "search for forms and paths on the learned potential PET-MAD, 15 runs (95 to 167 atoms): 2 to 1,218 s each on 8 vCPUs (AMD EPYC, Intel Xeon).", "r²SCAN single point, with a search for lower electronic states, in the DFT code, 22 runs (167 to 168 atoms): 29 to 39 s each on one H100.", "PBEsol stresses of the perfect crystal, for its lattice, in the DFT code (6 atoms): 51 s on 16 vCPUs (AMD EPYC).", "PBEsol single point, with a search for lower electronic states, in the DFT code, 12 runs (167 to 168 atoms): 17 to 24 s each on one H100.", "RPBE stresses of the perfect crystal, for its lattice, in the DFT code (6 atoms): 49 s on 16 vCPUs (AMD EPYC).", "RPBE single point, with a search for lower electronic states, in the DFT code, 12 runs (167 to 168 atoms): 19 to 38 s each on one H100.", "r²SCAN relaxations of forms, paths and saddles in the DFT code, 9 runs (95 atoms): 108 to 342 s each on 8 vCPUs (AMD EPYC, AMD EPYC 9755, Intel Xeon 6975P-C).", "r²SCAN single point, with a search for lower electronic states, in the DFT code, 9 runs (95 to 96 atoms): 247 to 391 s each on 8 vCPUs (AMD EPYC, AMD EPYC 9755).", "PBEsol single point, with a search for lower electronic states, in the DFT code, 4 runs (95 to 96 atoms): 120 to 138 s each on 8 vCPUs (AMD EPYC, AMD EPYC 9755, Intel Xeon).", "RPBE single point, with a search for lower electronic states, in the DFT code, 4 runs (95 to 96 atoms): 129 to 258 s each on 8 vCPUs (AMD EPYC, AMD EPYC 9755, Intel Xeon)."]}